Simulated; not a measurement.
{"material": "F-43m GaP(110) on P6₃/mmc BN(0001)", "family": "junctions of semiconductors and insulators", "design": {"substrate": "BN", "film": "GaP", "fit": 1}, "method": "One abrupt interface between two stoichiometric slabs in vacuum, at 0 K, with the film strained to the substrate. Indices are on the axes of each space group's standard setting. Each crystal was relaxed beforehand in r²SCAN+rVV10 in VASP. The learned potential PET-MAD ranked its faces and endings, and with D3 chose the arrangement, and but for magnetic metals and some other magnets set the film's thinning and inner displacements and each slab's far face, which DFT holds as they are. r²SCAN+rVV10 in our DFT code (PAW, 480 eV, dipole correction) relaxed up to 6 Å on each side of the interface, and the same atoms of each slab alone, for up to three pairs of endings. The values are those of the pair with the highest work of separation less the cost of its two cuts, which is the potential's less what the bare slabs gain in DFT. Band edges are those of the unstrained bulk crystals in HSE06, plus any spin–orbit shift from r²SCAN in VASP, lined up by the atoms' potentials in each slab's middle, and followed to the interface along any field there.", "check_against_measurements": {"summary": "The valence offsets were compared with published measurements on 103 pairs, whatever face was measured, and the conduction offsets on 40, many of them derived from measured gaps. They were 0.91 and 0.93 eV off (root mean square). Half of the valence offsets were within 0.38 eV, but 19 missed by over 1 eV, and the worst by 3.9 eV. Sorted afterwards, those with a face that is said to be made neutral by a partly filled plane, or with a warning of a field, did no better than predicting no change, and those with a gap of over 6 eV were about 1.2 eV off. The work and the dipole are unchecked. About a fifth of the library was added after this comparison: most of its magnets, ordered alloys and semimetals, every crystal of over 24 atoms, and those with Pr, Nd or a noble gas.", "properties": {"valence offset": {"bar": "missed, with a mean error in a change of 0.92 eV, against a bar of 0.35 and 1.76 for predicting no change", "least_change_taken_as_resolved": "0.95 eV"}, "conduction offset": {"bar": "missed, with a mean error in a change of 0.70 eV, against a bar of 0.35 and 1.42 for predicting no change", "least_change_taken_as_resolved": "0.95 eV"}}}, "known_limit": "Our DFT code often warns that a k-mesh, which is shifted off Γ, lacks the crystal's symmetry. For 107 bulk crystals with that warning, the HSE06 gaps were within 0.1 eV of VASP's. Its effect on the slabs is untested.", "warnings": ["Nothing tests how far the two crystals would react in time, or whether this interface could be grown. Other faces, endings or oxygen contents can give very different values."], "substrate": {"formula": "BN", "space_group": "P6_3/mmc", "lattice_lengths_A": [2.502, 2.502, 6.471], "face": "(0001)", "cells_in_the_ending": 1, "outer_planes_before_relaxing": "BN, BN at 3.2 Å", "on_the_relaxed_bare_face": "each element's outermost atom lies at a depth of 0.0 Å for N and 0.0 Å for B", "hse06_gap_eV": 5.52, "r2scan_rvv10_gap_without_spin_orbit_coupling_eV": 4.72, "spin_orbit_coupling_included": false, "bare_ionisation_energy_eV": 6.64, "bare_electron_affinity_eV": 1.13}, "film": {"formula": "GaP", "space_group": "F-43m", "lattice_lengths_A": [5.434, 5.434, 5.434], "face": "(110)", "cells_in_the_ending": 1, "outer_planes_before_relaxing": "GaP, GaP at 1.9 Å", "on_the_relaxed_bare_face": "each element's outermost atom lies at a depth of 0.0 Å for P and 0.6 Å for Ga", "note": "The lattice lengths are the unstrained crystal's, and the bare levels the strained film's.", "hse06_gap_eV": 2.21, "r2scan_rvv10_gap_without_spin_orbit_coupling_eV": 1.79, "spin_orbit_coupling_included": true, "bare_ionisation_energy_eV": 5.7, "bare_electron_affinity_eV": 3.49}, "fit": "4 cells of GaP(110) on 15 of BN(0001), with [1-10] along [11-20], in 81.3 Å² and 260 atoms; the film is strained by −0.3% and −2.3% in the plane and +0.6% along its normal", "values": {"valence_offset_eV": 1.14, "conduction_offset_eV": -2.17, "work_of_separation_J_per_m2": 0.26, "shortest_distance_across_A": 3.43, "interface_dipole_eV": 0.2, "alignment": "straddling (type I), with the lower conduction edge in GaP and the higher valence edge in GaP"}, "standard_errors": {}, "definitions": {"valence_offset_eV": "The film's valence edge less the substrate's.", "conduction_offset_eV": "The film's conduction edge less the substrate's.", "work_of_separation_J_per_m2": "The energy to part the interface into two relaxed slabs, with the film still strained.", "shortest_distance_across_A": "The shortest distance between an atom of the substrate and one of the film.", "interface_dipole_eV": "How far joining raises the film's levels against the substrate's, from where a common vacuum level puts them."}, "search": ["the learned potential PET-MAD, with D3's dispersion, relaxed 32 placings, and has a work of separation of 0.23 J/m² for this one", "BN ends, before relaxing and in one cell of its face, in BN, BN at 3.2 Å", "GaP ends, before relaxing and in one cell of its face, in GaP, GaP at 1.9 Å"], "other_endings": [], "bonding": "shortest distance across 3.43 Å (P–B, the film's atom first); contacts within 1.17 times their covalent radii and 0.7 Å of both atoms' shortest: none", "structure": {"cell_A": [[-7.507, 0.0, 0.0], [3.753, -10.835, 0.0], [0.0, 0.0, 51.2]], "symbols": "B N B N B N B N B N B N B N B N B N B N B N B N B N B N B N B N B N B N B N B N B N B N B N B N B N B N B N B N B N B N B N B N B N B N B N B N B N B N B N B N B N B N B N B N B N B N B N B N B N B N B N B N B N B N B N B N B N B N B N B N B N B N B N B N B N B N B N B N B N B N B N B N B N B N B N B N B N B N B N B N B N B N B N B N B N B N B N B N B N B N Ga P Ga P Ga P Ga P Ga P Ga P Ga P Ga P Ga P Ga P Ga P Ga P Ga P Ga P Ga P Ga P Ga P Ga P Ga P Ga P Ga P Ga P Ga P Ga P Ga P Ga P Ga P Ga P Ga P Ga P Ga P Ga P Ga P Ga P Ga P Ga P Ga P Ga P Ga P Ga P", "substrate_atoms": 180, "positions_from_the_learned_potential_A": [[-2.49, -7.22, 6.7], [-1.23, -7.95, 6.7], [-1.26, -7.96, 10.02], [-2.51, -7.23, 10.02], [-2.5, -7.22, 13.39], [-1.25, -7.95, 13.39], [-1.25, -7.95, 16.63], [-2.5, -7.22, 16.63], [-2.49, -7.23, 19.99], [-1.24, -7.95, 19.99], [-1.23, -7.96, 23.34], [-2.48, -7.24, 23.33], [-3.74, -5.06, 6.7], [-2.49, -5.78, 6.7], [-2.51, -5.79, 10.02], [-3.76, -5.07, 10.02], [-3.75, -5.06, 13.39], [-2.5, -5.78, 13.39], [-2.5, -5.78, 16.63], [-3.75, -5.06, 16.63], [-3.74, -5.06, 19.99], [-2.49, -5.78, 19.98], [-2.48, -5.79, 23.34], [-3.73, -5.07, 23.32], [-4.99, -2.89, 6.7], [-3.74, -3.61, 6.7], [-3.76, -3.62, 10.02], [-5.01, -2.9, 10.02], [-5.0, -2.89, 13.39], [-3.75, -3.61, 13.39], [-3.75, -3.61, 16.63], [-5.0, -2.89, 16.63], [-4.99, -2.89, 19.99], [-3.74, -3.62, 19.98], [-3.73, -3.63, 23.31], [-4.99, -2.91, 23.32], [-6.24, -0.72, 6.7], [-4.99, -1.44, 6.7], [-5.01, -1.45, 10.02], [-6.27, -0.73, 10.02], [-6.26, -0.72, 13.39], [-5.0, -1.44, 13.39], [-5.0, -1.44, 16.63], [-6.26, -0.72, 16.63], [-6.24, -0.73, 19.99], [-4.99, -1.45, 19.99], [-4.99, -1.46, 23.33], [-6.24, -0.74, 23.34], [0.02, -7.22, 6.7], [1.27, -7.95, 6.7], [1.24, -7.96, 10.02], [-0.01, -7.23, 10.02], [-0.0, -7.22, 13.39], [1.25, -7.95, 13.39], [1.25, -7.95, 16.63], [-0.0, -7.22, 16.63], [0.02, -7.23, 19.99], [1.27, -7.95, 19.98], [1.27, -7.96, 23.32], [0.02, -7.24, 23.34], [-1.23, -5.06, 6.7], [0.02, -5.78, 6.7], [-0.01, -5.79, 10.02], [-1.26, -5.07, 10.02], [-1.25, -5.06, 13.39], [-0.0, -5.78, 13.39], [-0.0, -5.78, 16.63], [-1.25, -5.06, 16.63], [-1.24, -5.06, 19.99], [0.01, -5.78, 19.99], [0.02, -5.79, 23.34], [-1.23, -5.07, 23.33], [-2.49, -2.89, 6.7], [-1.23, -3.61, 6.7], [-1.26, -3.62, 10.02], [-2.51, -2.9, 10.02], [-2.5, -2.89, 13.39], [-1.25, -3.61, 13.39], [-1.25, -3.61, 16.63], [-2.5, -2.89, 16.63], [-2.49, -2.89, 19.99], [-1.24, -3.62, 19.98], [-1.23, -3.63, 23.31], [-2.48, -2.91, 23.28], [-3.74, -0.72, 6.7], [-2.49, -1.44, 6.7], [-2.51, -1.45, 10.02], [-3.76, -0.73, 10.02], [-3.75, -0.72, 13.39], [-2.5, -1.44, 13.39], [-2.5, -1.44, 16.63], [-3.75, -0.72, 16.63], [-3.74, -0.73, 19.99], [-2.49, -1.45, 19.99], [-2.48, -1.46, 23.32], [-3.73, -0.74, 23.34], [-1.23, -9.39, 6.7], [0.02, -10.11, 6.7], [-0.01, -10.12, 10.02], [-1.26, -9.4, 10.02], [-1.25, -9.39, 13.39], [-0.0, -10.11, 13.39], [-0.0, -10.11, 16.63], [-1.25, -9.39, 16.63], [-1.24, -9.39, 19.99], [0.02, -10.12, 19.99], [0.02, -10.13, 23.33], [-1.23, -9.41, 23.34], [-4.99, -7.22, 6.7], [-3.74, -7.95, 6.7], [-3.76, -7.96, 10.02], [2.49, -7.23, 10.02], [2.5, -7.22, 13.39], [-3.75, -7.95, 13.39], [-3.75, -7.95, 16.63], [2.5, -7.22, 16.63], [-4.99, -7.23, 19.99], [-3.74, -7.95, 19.99], [-3.73, -7.96, 23.32], [-4.99, -7.24, 23.33], [1.27, -5.06, 6.7], [-4.99, -5.78, 6.7], [-5.01, -5.79, 10.02], [1.24, -5.07, 10.02], [1.25, -5.06, 13.39], [-5.0, -5.78, 13.39], [-5.0, -5.78, 16.63], [1.25, -5.06, 16.63], [1.27, -5.06, 19.99], [-4.99, -5.78, 19.99], [-4.99, -5.79, 23.32], [1.27, -5.07, 23.32], [0.02, -2.89, 6.7], [-6.24, -3.61, 6.7], [1.24, -3.62, 10.02], [-0.01, -2.9, 10.02], [-0.0, -2.89, 13.39], [-6.26, -3.61, 13.39], [-6.26, -3.61, 16.63], [-0.0, -2.89, 16.63], [0.01, -2.89, 19.99], [-6.24, -3.62, 19.99], [-6.24, -3.63, 23.32], [0.02, -2.91, 23.29], [-1.23, -0.72, 6.7], [0.02, -1.44, 6.7], [-0.01, -1.45, 10.02], [-1.26, -0.73, 10.02], [-1.25, -0.72, 13.39], [-0.0, -1.44, 13.39], [-0.0, -1.44, 16.63], [-1.25, -0.72, 16.63], [-1.24, -0.73, 19.99], [0.02, -1.45, 19.99], [0.02, -1.46, 23.32], [-1.23, -0.74, 23.33], [1.27, -9.39, 6.7], [2.52, -10.11, 6.7], [2.49, -10.12, 10.02], [1.24, -9.4, 10.02], [1.25, -9.39, 13.39], [2.5, -10.11, 13.39], [2.5, -10.11, 16.63], [1.25, -9.39, 16.63], [1.27, -9.4, 19.99], [2.52, -10.12, 19.99], [2.52, -10.13, 23.31], [1.27, -9.41, 23.29], [-3.74, -9.39, 6.7], [-2.49, -10.11, 6.7], [-2.51, -10.12, 10.02], [-3.76, -9.4, 10.02], [-3.75, -9.39, 13.39], [-2.5, -10.11, 13.39], [-2.5, -10.11, 16.63], [-3.75, -9.39, 16.63], [-3.74, -9.39, 19.99], [-2.49, -10.12, 19.99], [-2.48, -10.13, 23.33], [-3.74, -9.41, 23.29], [0.69, -4.83, 43.88], [-1.18, -5.99, 44.5], [-1.18, -7.16, 42.43], [0.7, -3.12, 42.33], [0.7, -4.47, 40.4], [-1.18, -5.85, 40.44], [-1.18, -7.16, 38.49], [0.7, -3.12, 38.49], [0.7, -4.46, 36.56], [-1.18, -5.83, 36.56], [-1.18, -7.16, 34.62], [0.7, -3.12, 34.62], [0.7, -4.46, 32.69], [-1.18, -5.83, 32.69], [-1.18, -7.18, 30.79], [0.7, -3.14, 30.75], [0.7, -4.44, 28.77], [-1.18, -5.82, 28.86], [-1.19, -7.52, 27.31], [0.68, -3.28, 26.7], [-3.06, -10.25, 43.88], [-1.18, -0.57, 44.5], [-1.18, -1.74, 42.43], [-3.06, -8.54, 42.33], [-3.06, -9.89, 40.4], [-1.18, -0.44, 40.44], [-1.18, -1.75, 38.49], [-3.06, -8.54, 38.49], [-3.06, -9.87, 36.56], [-1.18, -0.41, 36.56], [-1.18, -1.75, 34.62], [-3.06, -8.54, 34.62], [-3.06, -9.87, 32.69], [-1.18, -0.41, 32.69], [-1.18, -1.76, 30.79], [-3.06, -8.56, 30.74], [-3.06, -9.86, 28.76], [-1.18, -0.41, 28.85], [-1.19, -2.11, 27.3], [-3.06, -8.69, 26.7], [-3.06, -4.83, 43.88], [-4.94, -5.99, 44.5], [-4.93, -7.16, 42.43], [-3.06, -3.12, 42.33], [-3.06, -4.47, 40.4], [-4.93, -5.85, 40.44], [-4.93, -7.16, 38.49], [-3.06, -3.12, 38.49], [-3.06, -4.46, 36.56], [-4.93, -5.83, 36.56], [-4.93, -7.16, 34.62], [-3.06, -3.12, 34.62], [-3.06, -4.46, 32.69], [-4.93, -5.83, 32.69], [-4.93, -7.18, 30.79], [-3.06, -3.14, 30.75], [-3.06, -4.44, 28.77], [-4.94, -5.82, 28.85], [2.57, -7.53, 27.3], [-3.06, -3.28, 26.7], [0.69, -10.25, 43.88], [-4.94, -0.57, 44.5], [-4.93, -1.74, 42.43], [0.7, -8.54, 42.33], [0.7, -9.89, 40.4], [-4.93, -0.44, 40.44], [-4.93, -1.75, 38.49], [0.7, -8.54, 38.49], [0.7, -9.87, 36.56], [-4.93, -0.41, 36.56], [-4.93, -1.75, 34.62], [0.7, -8.54, 34.62], [0.7, -9.87, 32.69], [-4.93, -0.41, 32.69], [-4.93, -1.76, 30.78], [0.7, -8.56, 30.74], [0.69, -9.86, 28.76], [-4.94, -0.41, 28.84], [-4.94, -2.11, 27.29], [0.68, -8.69, 26.7]], "relaxed_positions_A": [[-2.49, -7.22, 6.7], [-1.23, -7.95, 6.7], [-1.26, -7.96, 10.02], [-2.51, -7.23, 10.02], [-2.5, -7.22, 13.39], [-1.25, -7.95, 13.39], [-1.25, -7.95, 16.63], [-2.5, -7.22, 16.63], [-2.49, -7.23, 19.97], [-1.24, -7.95, 19.98], [-1.23, -7.96, 23.31], [-2.48, -7.24, 23.31], [-3.74, -5.06, 6.7], [-2.49, -5.78, 6.7], [-2.51, -5.79, 10.02], [-3.76, -5.07, 10.02], [-3.75, -5.06, 13.39], [-2.5, -5.78, 13.39], [-2.5, -5.78, 16.63], [-3.75, -5.06, 16.63], [-3.74, -5.06, 19.97], [-2.49, -5.78, 19.97], [-2.48, -5.79, 23.31], [-3.74, -5.07, 23.3], [-4.99, -2.89, 6.7], [-3.74, -3.61, 6.7], [-3.76, -3.62, 10.02], [-5.01, -2.9, 10.02], [-5.0, -2.89, 13.39], [-3.75, -3.61, 13.39], [-3.75, -3.61, 16.63], [-5.0, -2.89, 16.63], [-4.99, -2.89, 19.97], [-3.74, -3.62, 19.97], [-3.74, -3.63, 23.3], [-4.99, -2.9, 23.31], [-6.24, -0.72, 6.7], [-4.99, -1.44, 6.7], [-5.01, -1.45, 10.02], [-6.27, -0.73, 10.02], [-6.26, -0.72, 13.39], [-5.0, -1.44, 13.39], [-5.0, -1.44, 16.63], [-6.26, -0.72, 16.63], [-6.24, -0.73, 19.97], [-4.99, -1.45, 19.98], [-4.99, -1.46, 23.31], [-6.24, -0.74, 23.32], [0.02, -7.22, 6.7], [1.27, -7.95, 6.7], [1.24, -7.96, 10.02], [-0.01, -7.23, 10.02], [0.0, -7.22, 13.39], [1.25, -7.95, 13.39], [1.25, -7.95, 16.63], [0.0, -7.22, 16.63], [0.01, -7.23, 19.97], [1.26, -7.95, 19.97], [1.27, -7.96, 23.3], [0.02, -7.24, 23.32], [-1.23, -5.06, 6.7], [0.02, -5.78, 6.7], [-0.01, -5.79, 10.02], [-1.26, -5.07, 10.02], [-1.25, -5.06, 13.39], [0.0, -5.78, 13.39], [0.0, -5.78, 16.63], [-1.25, -5.06, 16.63], [-1.24, -5.06, 19.97], [0.01, -5.78, 19.97], [0.02, -5.79, 23.31], [-1.23, -5.07, 23.31], [-2.49, -2.89, 6.7], [-1.23, -3.61, 6.7], [-1.26, -3.62, 10.02], [-2.51, -2.9, 10.02], [-2.5, -2.89, 13.39], [-1.25, -3.61, 13.39], [-1.25, -3.61, 16.63], [-2.5, -2.89, 16.63], [-2.49, -2.89, 19.97], [-1.24, -3.62, 19.97], [-1.23, -3.62, 23.29], [-2.48, -2.9, 23.27], [-3.74, -0.72, 6.7], [-2.49, -1.44, 6.7], [-2.51, -1.45, 10.02], [-3.76, -0.73, 10.02], [-3.75, -0.72, 13.39], [-2.5, -1.44, 13.39], [-2.5, -1.44, 16.63], [-3.75, -0.72, 16.63], [-3.74, -0.73, 19.97], [-2.49, -1.45, 19.97], [-2.49, -1.46, 23.3], [-3.74, -0.74, 23.32], [-1.23, -9.39, 6.7], [0.02, -10.11, 6.7], [-0.01, -10.12, 10.02], [-1.26, -9.4, 10.02], [-1.25, -9.39, 13.39], [0.0, -10.11, 13.39], [0.0, -10.11, 16.63], [-1.25, -9.39, 16.63], [-1.24, -9.39, 19.97], [0.01, -10.12, 19.97], [0.02, -10.12, 23.3], [-1.23, -9.4, 23.31], [-4.99, -7.22, 6.7], [-3.74, -7.95, 6.7], [-3.76, -7.96, 10.02], [2.49, -7.23, 10.02], [2.5, -7.22, 13.39], [-3.75, -7.95, 13.39], [-3.75, -7.95, 16.63], [2.5, -7.22, 16.63], [-4.99, -7.23, 19.97], [-3.74, -7.95, 19.97], [-3.74, -7.96, 23.3], [-4.99, -7.24, 23.32], [1.27, -5.06, 6.7], [-4.99, -5.78, 6.7], [-5.01, -5.79, 10.02], [1.24, -5.07, 10.02], [1.25, -5.06, 13.39], [-5.0, -5.78, 13.39], [-5.0, -5.78, 16.63], [1.25, -5.06, 16.63], [1.26, -5.06, 19.97], [-4.99, -5.78, 19.97], [-4.99, -5.79, 23.31], [1.27, -5.07, 23.3], [0.02, -2.89, 6.7], [-6.24, -3.61, 6.7], [1.24, -3.62, 10.02], [-0.01, -2.9, 10.02], [0.0, -2.89, 13.39], [-6.26, -3.61, 13.39], [-6.26, -3.61, 16.63], [0.0, -2.89, 16.63], [0.01, -2.89, 19.97], [-6.24, -3.62, 19.97], [-6.24, -3.63, 23.3], [0.02, -2.9, 23.28], [-1.23, -0.72, 6.7], [0.02, -1.44, 6.7], [-0.01, -1.45, 10.02], [-1.26, -0.73, 10.02], [-1.25, -0.72, 13.39], [0.0, -1.44, 13.39], [0.0, -1.44, 16.63], [-1.25, -0.72, 16.63], [-1.24, -0.73, 19.97], [0.01, -1.45, 19.97], [0.02, -1.46, 23.3], [-1.23, -0.74, 23.31], [1.27, -9.39, 6.7], [2.52, -10.11, 6.7], [2.49, -10.12, 10.02], [1.24, -9.4, 10.02], [1.25, -9.39, 13.39], [2.5, -10.11, 13.39], [2.5, -10.11, 16.63], [1.25, -9.39, 16.63], [1.26, -9.39, 19.97], [2.51, -10.12, 19.97], [2.52, -10.13, 23.29], [1.27, -9.4, 23.27], [-3.74, -9.39, 6.7], [-2.49, -10.11, 6.7], [-2.51, -10.12, 10.02], [-3.76, -9.4, 10.02], [-3.75, -9.39, 13.39], [-2.5, -10.11, 13.39], [-2.5, -10.11, 16.63], [-3.75, -9.39, 16.63], [-3.74, -9.4, 19.97], [-2.49, -10.12, 19.97], [-2.48, -10.13, 23.31], [-3.74, -9.4, 23.27], [0.69, -4.83, 43.88], [-1.19, -5.99, 44.5], [-1.18, -7.16, 42.43], [0.69, -3.12, 42.33], [0.69, -4.47, 40.4], [-1.18, -5.85, 40.44], [-1.18, -7.16, 38.49], [0.69, -3.12, 38.49], [0.69, -4.45, 36.56], [-1.18, -5.83, 36.56], [-1.18, -7.16, 34.62], [0.69, -3.12, 34.62], [0.69, -4.45, 32.69], [-1.18, -5.83, 32.69], [-1.18, -7.17, 30.77], [0.69, -3.14, 30.74], [0.7, -4.43, 28.74], [-1.18, -5.82, 28.83], [-1.18, -7.53, 27.29], [0.69, -3.29, 26.67], [-3.06, -10.25, 43.88], [-1.19, -0.57, 44.5], [-1.18, -1.74, 42.43], [-3.06, -8.53, 42.33], [-3.06, -9.88, 40.4], [-1.18, -0.43, 40.44], [-1.18, -1.74, 38.49], [-3.06, -8.54, 38.49], [-3.06, -9.87, 36.56], [-1.18, -0.41, 36.56], [-1.18, -1.74, 34.62], [-3.06, -8.54, 34.62], [-3.06, -9.87, 32.69], [-1.18, -0.41, 32.69], [-1.18, -1.75, 30.77], [-3.06, -8.56, 30.74], [-3.06, -9.86, 28.74], [-1.18, -0.4, 28.83], [-1.19, -2.12, 27.28], [-3.06, -8.7, 26.67], [-3.06, -4.83, 43.88], [-4.94, -5.99, 44.5], [-4.94, -7.16, 42.43], [-3.06, -3.12, 42.33], [-3.06, -4.47, 40.4], [-4.94, -5.85, 40.44], [-4.94, -7.16, 38.49], [-3.06, -3.12, 38.49], [-3.06, -4.45, 36.56], [-4.94, -5.83, 36.56], [-4.94, -7.16, 34.62], [-3.06, -3.12, 34.62], [-3.06, -4.45, 32.69], [-4.94, -5.83, 32.69], [-4.94, -7.17, 30.77], [-3.06, -3.14, 30.74], [-3.06, -4.43, 28.74], [-4.94, -5.82, 28.83], [2.57, -7.54, 27.28], [-3.06, -3.29, 26.67], [0.69, -10.25, 43.88], [-4.94, -0.57, 44.5], [-4.94, -1.74, 42.43], [0.69, -8.53, 42.33], [0.69, -9.88, 40.4], [-4.94, -0.43, 40.44], [-4.94, -1.74, 38.49], [0.69, -8.54, 38.49], [0.69, -9.87, 36.56], [-4.94, -0.41, 36.56], [-4.94, -1.74, 34.62], [0.69, -8.54, 34.62], [0.69, -9.87, 32.69], [-4.94, -0.41, 32.69], [-4.94, -1.75, 30.77], [0.69, -8.56, 30.74], [0.69, -9.85, 28.74], [-4.94, -0.41, 28.83], [-4.94, -2.12, 27.28], [0.69, -8.7, 26.67]], "largest_force_eV_per_A": 0.046}, "run_times": ["structure search with the learned potential PET-MAD and D3 (260 atoms): 1,261 s on 16 vCPUs (AMD EPYC).", "r²SCAN+rVV10 potentials and edges of a bulk crystal in our DFT code, 2 runs (2 to 4 atoms): 3 s each on 16 vCPUs (AMD EPYC).", "HSE06 band edges of a bulk crystal in our DFT code, 2 runs (2 to 4 atoms): 4 to 8 s each on 16 vCPUs (AMD EPYC, Intel Xeon).", "r²SCAN+rVV10 relaxation of a slab in our DFT code, 3 runs (80 to 260 atoms): 45 to 390 s each on 16 vCPUs (AMD EPYC).", "r²SCAN+rVV10 single point of a slab in our DFT code, 3 runs (80 to 260 atoms): 37 to 205 s each on 16 vCPUs (AMD EPYC, Intel Xeon)."]}